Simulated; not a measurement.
{"material": "Fd-3m Bi₂Sn₂O₇(110) on P3₁21 Te(10-10)", "family": "junctions of semiconductors and insulators", "design": {"substrate": "Te", "film": "Bi2Sn2O7", "fit": 1}, "method": "One abrupt interface between two stoichiometric slabs in vacuum, at 0 K, with the film strained to the substrate. Indices are on the axes of each space group's standard setting. Each crystal was relaxed beforehand in r²SCAN+rVV10 in VASP. The learned potential PET-MAD ranked its faces and endings, and with D3 chose the arrangement, and but for magnetic metals and some other magnets set the film's thinning and inner displacements and each slab's far face, which DFT holds as they are. r²SCAN+rVV10 in our DFT code (PAW, 480 eV, dipole correction) relaxed up to 6 Å on each side of the interface, and the same atoms of each slab alone, for up to three pairs of endings. The values are those of the pair with the highest work of separation less the cost of its two cuts, which is the potential's less what the bare slabs gain in DFT. Band edges are those of the unstrained bulk crystals in HSE06, plus any spin–orbit shift, lined up by the atoms' potentials in each slab's middle, and followed to the interface along any field there. The spin–orbit shifts of Te and Bi₂Sn₂O₇ are HSE06's own, on that build. They're how far the whole zone's edges move, against the mean potential, when the coupling is turned on.", "check_against_measurements": {"summary": "The valence offsets were compared with published measurements on 103 pairs, whatever face was measured, and the conduction offsets on 40, many of them derived from measured gaps. They were 0.91 and 0.93 eV off (root mean square). Half of the valence offsets were within 0.38 eV, but 19 missed by over 1 eV, and the worst by 3.9 eV. Sorted afterwards, those with a face that is said to be made neutral by a partly filled plane, or with a warning of a field, did no better than predicting no change, and those with a gap of over 6 eV were about 1.2 eV off. The work and the dipole are unchecked. About a fifth of the library was added after this comparison: most of its magnets, ordered alloys and semimetals, every crystal of over 24 atoms, and those with Pr, Nd or a noble gas.", "properties": {"valence offset": {"bar": "missed, with a mean error in a change of 0.92 eV, against a bar of 0.35 and 1.76 for predicting no change", "least_change_taken_as_resolved": "0.95 eV"}, "conduction offset": {"bar": "missed, with a mean error in a change of 0.70 eV, against a bar of 0.35 and 1.42 for predicting no change", "least_change_taken_as_resolved": "0.95 eV"}}}, "known_limit": "Our DFT code often warns that a k-mesh, which is shifted off Γ, lacks the crystal's symmetry. For 107 bulk crystals with that warning, the HSE06 gaps were within 0.1 eV of VASP's. Its effect on the slabs is untested.", "warnings": ["Nothing tests how far the two crystals would react in time, or whether this interface could be grown. Other faces, endings or oxygen contents can give very different values."], "caution": "Some of these results are doubtful; see the notes after them.", "substrate": {"formula": "Te", "space_group": "P3_121", "lattice_lengths_A": [4.467, 4.467, 5.95], "face": "(10-10)", "cells_in_the_ending": 1, "outer_planes_before_relaxing": "Te, Te at 1.0 Å, Te at 2.1 Å", "hse06_gap_eV": 0.36, "r2scan_rvv10_gap_without_spin_orbit_coupling_eV": 0.34, "spin_orbit_coupling_included": true, "bare_ionisation_energy_eV": 4.67, "bare_electron_affinity_eV": 4.31}, "film": {"formula": "Bi2Sn2O7", "space_group": "Fd-3m", "lattice_lengths_A": [10.61, 10.61, 10.61], "face": "(110)", "cells_in_the_ending": 1, "outer_planes_before_relaxing": "O₂, BiSn at 0.3 Å, O₂ at 0.7 Å, Bi₂Sn₂O₆ at 2.2 Å (the cut goes through a plane of O₄, and leaves it partly filled, with O₂)", "on_the_relaxed_bare_face": "each element's outermost atom lies at a depth of 0.0 Å for O, 0.4 Å for Bi and 0.7 Å for Sn", "note": "The lattice lengths are the unstrained crystal's, and the bare levels the strained film's.", "hse06_gap_eV": 3.37, "r2scan_rvv10_gap_without_spin_orbit_coupling_eV": 3.09, "spin_orbit_coupling_included": true, "bare_ionisation_energy_eV": 7.38, "bare_electron_affinity_eV": 4.01}, "fit": "1 cell of Bi₂Sn₂O₇(110) on 3 of Te(10-10), with [1-10] along [1-21-3], in 79.7 Å² and 164 atoms; the film is strained by +3.1% and −2.9% in the plane and +0.5% along its normal", "values": {"valence_offset_eV": -2.24, "conduction_offset_eV": 0.78, "work_of_separation_J_per_m2": 0.3, "shortest_distance_across_A": 2.89, "interface_dipole_eV": 0.48, "alignment": "straddling (type I), with the lower conduction edge in Te and the higher valence edge in Te"}, "standard_errors": {}, "definitions": {"valence_offset_eV": "The film's valence edge less the substrate's.", "conduction_offset_eV": "The film's conduction edge less the substrate's.", "work_of_separation_J_per_m2": "The energy to part the interface into two relaxed slabs, with the film still strained.", "shortest_distance_across_A": "The shortest distance between an atom of the substrate and one of the film.", "interface_dipole_eV": "How far joining raises the film's levels against the substrate's, from where a common vacuum level puts them."}, "search": ["the learned potential PET-MAD, with D3's dispersion, relaxed 32 placings, and has a work of separation of 0.28 J/m² for this one", "Te ends, before relaxing and in one cell of its face, in Te, Te at 1.0 Å, Te at 2.1 Å", "Bi₂Sn₂O₇ ends, before relaxing and in one cell of its face, in O₂, BiSn at 0.3 Å, O₂ at 0.7 Å, Bi₂Sn₂O₆ at 2.2 Å (the cut goes through a plane of O₄, and leaves it partly filled, with O₂)"], "other_endings": [], "bonding": "shortest distance across 2.89 Å (O–Te, the film's atom first); contacts within 1.17 times their covalent radii and 0.7 Å of both atoms' shortest: Sn–Te 1.3 per nm² at 3.03 Å", "structure": {"cell_A": [[4.467, 5.95, 0.0], [-8.933, 5.95, 0.0], [0.0, 0.0, 57.6]], "symbols": "Te Te Te Te Te Te Te Te Te Te Te Te Te Te Te Te Te Te Te Te Te Te Te Te Te Te Te Te Te Te Te Te Te Te Te Te Te Te Te Te Te Te Te Te Te Te Te Te Te Te Te Te Te Te O O Bi Sn O O Bi Bi Sn Sn O O O O O O O O O O Bi Bi Sn Sn O O O O Bi Bi Sn Sn O O O O O O O O O O Bi Bi Sn Sn O O O O Bi Bi Sn Sn O O O O O O O O O O Bi Bi Sn Sn O O O O Bi Bi Sn Sn O O O O O O O O O O Bi Bi Sn Sn O O O O Bi Bi Sn Sn O O O O O O O O Bi Sn O O", "substrate_atoms": 54, "positions_from_the_learned_potential_A": [[-1.72, 5.84, 7.19], [-3.4, 7.85, 8.11], [-1.65, 9.83, 9.22], [-3.89, 5.94, 11.12], [-1.18, 7.93, 12.13], [-3.87, 9.92, 13.15], [-1.64, 5.95, 14.97], [-3.42, 7.93, 16.0], [-1.64, 9.92, 17.02], [-3.87, 5.95, 18.84], [-1.18, 7.93, 19.86], [-3.87, 9.92, 20.89], [-1.64, 5.95, 22.71], [-3.42, 7.93, 23.73], [-1.65, 9.92, 24.8], [-3.95, 5.92, 26.77], [-1.38, 8.05, 27.64], [-3.99, 9.98, 28.76], [-6.18, 5.84, 7.19], [1.07, 1.9, 8.11], [2.82, 3.88, 9.22], [-8.36, 5.94, 11.12], [-5.65, 7.93, 12.13], [0.59, 3.97, 13.15], [-6.11, 5.95, 14.97], [1.05, 1.98, 16.0], [2.83, 3.97, 17.02], [-8.34, 5.95, 18.84], [-5.65, 7.93, 19.86], [0.59, 3.97, 20.89], [-6.11, 5.95, 22.71], [1.05, 1.98, 23.73], [2.8, 3.97, 24.75], [-8.36, 5.95, 26.67], [-5.64, 7.94, 27.81], [0.59, 4.07, 28.42], [2.75, 5.84, 7.19], [1.07, 7.85, 8.11], [-1.65, 3.88, 9.22], [0.57, 5.94, 11.12], [-1.18, 1.98, 12.13], [-3.87, 3.97, 13.15], [2.83, 5.95, 14.97], [1.05, 7.93, 16.0], [-1.64, 3.97, 17.02], [0.59, 5.95, 18.84], [-1.18, 1.98, 19.86], [-3.87, 3.97, 20.89], [2.83, 5.95, 22.71], [1.05, 7.93, 23.73], [-1.66, 3.98, 24.74], [0.46, 6.15, 26.53], [-1.22, 2.02, 27.55], [-4.11, 3.97, 28.79], [-2.16, 4.99, 50.39], [0.01, 7.15, 50.41], [-2.39, 1.78, 50.04], [-0.23, 5.26, 49.84], [1.82, 5.59, 49.52], [0.08, 3.28, 49.64], [-1.6, 8.49, 47.88], [-3.2, 5.15, 48.58], [2.99, 5.09, 47.97], [0.8, 2.3, 48.05], [-3.01, 2.84, 48.32], [-3.37, 7.35, 47.92], [-6.26, 9.08, 48.09], [-0.6, 0.88, 48.52], [-1.1, 5.5, 48.0], [-6.72, 4.54, 48.1], [1.68, 5.55, 46.48], [-4.65, 10.73, 46.43], [-7.19, 7.15, 46.59], [-0.18, 3.13, 46.47], [-4.84, 7.83, 46.2], [-2.72, 2.37, 46.02], [-0.37, 5.14, 46.13], [-7.08, 5.17, 46.21], [-2.35, 4.59, 45.73], [-5.12, 5.67, 45.73], [-2.29, 9.13, 45.85], [-0.53, 7.12, 45.83], [0.69, 2.34, 44.27], [3.17, 5.17, 44.55], [-3.73, 5.15, 44.26], [-1.48, 8.09, 44.29], [-5.93, 8.85, 44.28], [-1.43, 1.51, 44.28], [-4.14, 3.16, 44.4], [-3.31, 7.12, 44.39], [-7.83, 5.55, 44.26], [0.28, 4.63, 44.25], [-5.0, 5.53, 42.67], [-2.44, 4.81, 42.7], [-0.52, 7.12, 42.76], [-2.36, 9.07, 42.74], [-2.58, 1.93, 42.26], [-4.97, 8.29, 42.25], [-7.06, 5.11, 42.39], [-0.37, 5.14, 42.38], [-4.61, 10.58, 41.96], [1.59, 5.66, 41.93], [-0.1, 3.16, 42.08], [-7.23, 7.09, 42.05], [-1.54, 8.29, 40.5], [-3.53, 5.17, 40.78], [2.97, 5.15, 40.49], [0.75, 2.14, 40.52], [-3.69, 2.9, 40.5], [-3.67, 7.46, 40.51], [-6.37, 9.11, 40.62], [-1.07, 1.17, 40.62], [-1.13, 5.55, 40.49], [-6.42, 4.63, 40.48], [1.7, 5.53, 38.9], [-4.67, 10.76, 38.92], [-7.22, 7.12, 38.99], [-0.12, 3.12, 38.97], [-4.81, 7.88, 38.48], [-2.74, 2.34, 38.48], [-0.36, 5.11, 38.62], [-7.07, 5.14, 38.61], [-2.38, 4.63, 38.19], [-5.11, 5.66, 38.16], [-2.33, 9.11, 38.31], [-0.53, 7.09, 38.28], [0.68, 2.32, 36.82], [3.24, 5.11, 36.91], [-3.75, 5.16, 36.66], [-1.5, 8.07, 36.77], [-5.92, 8.76, 36.66], [-1.46, 1.52, 36.7], [-4.14, 3.16, 36.77], [-3.32, 7.12, 36.82], [-7.84, 5.5, 36.7], [0.25, 4.55, 36.73], [-5.15, 5.65, 35.22], [-2.43, 4.67, 35.15], [-0.52, 7.08, 35.27], [-2.26, 9.07, 35.16], [-2.79, 2.12, 34.89], [-5.05, 7.91, 34.61], [-7.12, 5.1, 34.77], [-0.41, 5.1, 34.88], [-4.68, 10.59, 34.56], [1.58, 5.71, 34.45], [-0.19, 3.09, 34.53], [-7.2, 7.08, 34.33], [-1.62, 8.45, 33.1], [-3.21, 5.14, 32.59], [2.95, 5.07, 33.11], [0.72, 2.27, 32.96], [-3.02, 2.72, 32.74], [-3.42, 7.37, 32.96], [-6.32, 9.05, 32.94], [-0.62, 0.82, 32.5], [-1.07, 5.51, 32.98], [-6.72, 4.48, 32.87], [1.79, 5.51, 31.51], [0.01, 3.24, 31.38], [-2.37, 1.69, 31.01], [-0.28, 5.24, 31.09], [-2.26, 5.04, 30.67], [0.01, 7.16, 30.57]], "relaxed_positions_A": [[-1.72, 5.84, 7.19], [-3.4, 7.85, 8.11], [-1.65, 9.83, 9.22], [-3.89, 5.94, 11.12], [-1.18, 7.93, 12.13], [-3.87, 9.92, 13.15], [-1.64, 5.95, 14.97], [-3.42, 7.93, 16.0], [-1.64, 9.92, 17.02], [-3.87, 5.95, 18.84], [-1.18, 7.93, 19.86], [-3.87, 9.92, 20.89], [-1.64, 5.95, 22.71], [-3.42, 7.93, 23.73], [-1.64, 9.92, 24.77], [-3.9, 5.92, 26.65], [-1.33, 8.0, 27.54], [-3.99, 9.96, 28.59], [-6.18, 5.84, 7.19], [1.07, 1.9, 8.11], [2.82, 3.88, 9.22], [-8.36, 5.94, 11.12], [-5.65, 7.93, 12.13], [0.59, 3.97, 13.15], [-6.11, 5.95, 14.97], [1.05, 1.98, 16.0], [2.83, 3.97, 17.02], [-8.34, 5.95, 18.84], [-5.65, 7.93, 19.86], [0.59, 3.97, 20.89], [-6.11, 5.95, 22.71], [1.05, 1.98, 23.73], [2.83, 3.98, 24.73], [-8.36, 5.95, 26.58], [-5.68, 7.91, 27.63], [0.56, 4.03, 28.39], [2.75, 5.84, 7.19], [1.07, 7.85, 8.11], [-1.65, 3.88, 9.22], [0.57, 5.94, 11.12], [-1.18, 1.98, 12.13], [-3.87, 3.97, 13.15], [2.83, 5.95, 14.97], [1.05, 7.93, 16.0], [-1.64, 3.97, 17.02], [0.59, 5.95, 18.84], [-1.18, 1.98, 19.86], [-3.87, 3.97, 20.89], [2.83, 5.95, 22.71], [1.05, 7.93, 23.73], [-1.62, 4.0, 24.72], [0.56, 6.1, 26.5], [-1.31, 1.99, 27.47], [-4.07, 3.98, 28.65], [-2.16, 4.99, 50.36], [0.01, 7.15, 50.38], [-2.39, 1.78, 50.01], [-0.23, 5.25, 49.81], [1.83, 5.59, 49.49], [0.09, 3.28, 49.61], [-1.6, 8.49, 47.85], [-3.2, 5.15, 48.55], [3.0, 5.08, 47.94], [0.8, 2.3, 48.02], [-3.01, 2.83, 48.29], [-3.37, 7.35, 47.89], [-6.26, 9.07, 48.06], [-0.59, 0.88, 48.49], [-1.09, 5.49, 47.98], [-6.71, 4.54, 48.07], [1.69, 5.54, 46.45], [-4.65, 10.73, 46.4], [-7.19, 7.15, 46.56], [-0.18, 3.12, 46.44], [-4.84, 7.82, 46.18], [-2.72, 2.36, 46.0], [-0.37, 5.14, 46.1], [-7.07, 5.17, 46.18], [-2.35, 4.59, 45.7], [-5.12, 5.66, 45.71], [-2.29, 9.13, 45.82], [-0.52, 7.11, 45.8], [0.69, 2.33, 44.24], [3.18, 5.17, 44.52], [-3.73, 5.14, 44.23], [-1.48, 8.08, 44.26], [-5.92, 8.84, 44.25], [-1.43, 1.51, 44.25], [-4.14, 3.16, 44.37], [-3.3, 7.11, 44.36], [-7.83, 5.54, 44.23], [0.28, 4.62, 44.22], [-5.0, 5.53, 42.64], [-2.43, 4.8, 42.67], [-0.52, 7.11, 42.73], [-2.35, 9.06, 42.71], [-2.57, 1.93, 42.23], [-4.97, 8.28, 42.22], [-7.06, 5.1, 42.36], [-0.37, 5.13, 42.35], [-4.61, 10.57, 41.93], [1.59, 5.65, 41.9], [-0.09, 3.15, 42.05], [-7.23, 7.09, 42.02], [-1.54, 8.28, 40.47], [-3.52, 5.17, 40.75], [2.97, 5.14, 40.46], [0.76, 2.13, 40.49], [-3.69, 2.89, 40.47], [-3.67, 7.46, 40.48], [-6.37, 9.11, 40.6], [-1.07, 1.16, 40.59], [-1.13, 5.54, 40.46], [-6.42, 4.62, 40.45], [1.7, 5.53, 38.87], [-4.67, 10.75, 38.89], [-7.22, 7.11, 38.96], [-0.12, 3.11, 38.94], [-4.81, 7.88, 38.46], [-2.74, 2.33, 38.45], [-0.36, 5.1, 38.59], [-7.07, 5.13, 38.58], [-2.38, 4.62, 38.16], [-5.11, 5.65, 38.13], [-2.33, 9.1, 38.28], [-0.53, 7.09, 38.25], [0.67, 2.32, 36.78], [3.25, 5.1, 36.87], [-3.75, 5.15, 36.63], [-1.5, 8.07, 36.74], [-5.9, 8.76, 36.64], [-1.45, 1.52, 36.67], [-4.14, 3.15, 36.75], [-3.31, 7.12, 36.79], [-7.83, 5.48, 36.67], [0.24, 4.54, 36.7], [-5.15, 5.64, 35.19], [-2.43, 4.68, 35.12], [-0.51, 7.07, 35.25], [-2.23, 9.07, 35.13], [-2.82, 2.08, 34.86], [-5.05, 7.9, 34.57], [-7.12, 5.09, 34.73], [-0.42, 5.09, 34.85], [-4.68, 10.58, 34.54], [1.58, 5.7, 34.42], [-0.16, 3.09, 34.52], [-7.19, 7.07, 34.28], [-1.63, 8.44, 33.04], [-3.2, 5.12, 32.59], [2.94, 5.07, 33.08], [0.72, 2.25, 32.93], [-3.05, 2.71, 32.72], [-3.43, 7.36, 32.93], [-6.33, 9.04, 32.91], [-0.64, 0.83, 32.5], [-1.06, 5.49, 32.95], [-6.74, 4.47, 32.84], [1.77, 5.5, 31.49], [-0.01, 3.22, 31.36], [-2.42, 1.69, 30.97], [-0.29, 5.21, 31.05], [-2.28, 5.0, 30.67], [-0.04, 7.15, 30.59]], "largest_force_eV_per_A": 0.054}, "notes_on_the_results": {"warnings": ["Bi₂Sn₂O₇'s bare levels, and so the dipole, are those of its partly filled plane, and may be far from a real surface's. So may the line-up, where the crystals hardly bond.", "In the joined cell, through much of the slab of Bi₂Sn₂O₇, some distances between neighbours have changed by about 0.4 Å beyond any strain, so it may no longer have the structure that is named.", "The comparison with measurements had no search of the whole zone, and took every spin–orbit shift from r²SCAN, so it doesn't test how the edges of Te and Bi₂Sn₂O₇ are found here."]}, "run_times": ["structure search with the learned potential PET-MAD and D3 (164 atoms): 644 s on 16 vCPUs (Intel Xeon).", "r²SCAN+rVV10 potentials and edges of a bulk crystal in our DFT code, 2 runs (3 to 22 atoms): 4 to 18 s each on 16 vCPUs (AMD EPYC).", "HSE06 band edges of a bulk crystal in our DFT code (3 atoms): 7 s on 16 vCPUs (AMD EPYC).", "HSE06 band edges of a bulk crystal in our DFT code (22 atoms): 12 s on 60 vCPUs (AMD EPYC).", "r²SCAN+rVV10 relaxation of a slab in our DFT code, 3 runs (54 to 164 atoms): 59 to 1,101 s each on 16 vCPUs (AMD EPYC, Intel Xeon).", "r²SCAN+rVV10 single point of a slab in our DFT code, 3 runs (54 to 164 atoms): 57 to 456 s each on 16 vCPUs (AMD EPYC, Intel Xeon).", "HSE06 band edges of Te, at listed points and over the zone, in our DFT code (3 atoms): 18 s on 16 vCPUs (AMD EPYC).", "HSE06 band edges of Te over the zone, without and with spin–orbit coupling, each started from r²SCAN, in our DFT code (3 atoms): 130 s on 16 vCPUs (Intel Xeon).", "HSE06 band edges of Bi₂Sn₂O₇, at listed points and over the zone, in our DFT code (22 atoms): 24 s on 16 vCPUs (AMD EPYC).", "HSE06 band edges of Bi₂Sn₂O₇ over the zone, without and with spin–orbit coupling, each started from r²SCAN, in our DFT code (22 atoms): 488 s on 16 vCPUs (Intel Xeon)."]}